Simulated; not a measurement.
{"reaction": "AlH(CH3)2 + Si2H6 → AlH(SiH3)(CH3) + SiH3CH3", "what": "Silylation in the gas: CH3 on Al changes places with SiH3 on the Si of Si2H6.", "about": "One reaction of two uncharged molecules in the gas. The first is a precursor for atomic layer or chemical vapour deposition, a fragment of one or the product of its earlier exchanges, and the other a co-reactant, etchant, by-product or radical that it may meet. Such reactions run where doses overlap, and are only analogues of those on a surface. The reaction was listed by rule, so the same pair may react faster in another way, and its molecules may never have been made. Each is taken as a monomer, though some, such as BH3 and many of Al's, dimerise. Formulas show which atoms are joined, and no multiple bonds.", "method": {"program": "PySCF 2.15.1, in Gaussian basis sets with density fitting. Elements beyond Kr have scalar-relativistic core potentials, and lighter ones no relativity.", "search": "The learned potential OrbMol-v2 searched each molecule's shapes, conformers and spins. It sought the path from random guesses with the bonds half made, and by drawing the free molecules together, and followed each saddle down on both sides. Isomers of one complex are taken to interconvert freely.", "structures": "The lowest few forms of each molecule and the lowest path's saddles were relaxed in ωB97X-D3(BJ), in def2-TZVP with def2-SVP on C and H. So were that path's intermediates, and the reactants' complex and the deepest one where the potential binds them by over 34 kJ/mol, in one whole spin. That functional also gave the harmonic vibrations (by finite differences), the dipoles, the Mayer bond orders and the Hirshfeld charges, whose free atoms are spherical, spin-restricted Hartree–Fock ones.", "energies": "Single points on those structures in def2-TZVPD, with no counterpoise correction. ωB97M-V is the main method, and each molecule has the spin that is lowest in it. Open shells are unrestricted, and so is a singlet saddle, pair's complex or molecule with a partly filled d shell, where ωB97X-D3(BJ) finds that lower. Those states were tested for stability only in that functional, from which the others start. The d⁰ molecules of Cr, Ru and Os were tested too, unless a doubt says otherwise, but are taken as open shells only where all four functionals prefer that by 8 kJ/mol or more, since exact exchange favours it. Other singlet molecules are restricted and untested. r²SCAN has no exact exchange, and usually puts barriers too low. Spin–orbit coupling is left out, but for the levels of free O, OH and halogen atoms, which are from separate first-order PBE0 runs in our DFT code.", "CCSD(T)": "On restricted Hartree–Fock orbitals with a frozen core, in def2-TZVPP, plus MP2's change on going to def2-QZVPP. It isn't extrapolated to a complete basis. Transition metals' outer s and p shells, and the d shells of Ga to Br and In to I, are correlated in these valence bases with no counterpoise correction, which overbinds their saddles and complexes (by up to 26 kJ/mol, or 39%, in a few tests in MP2).", "thermal_terms": "Ideal gases at 1 bar, of rigid rotors with unscaled harmonic vibrations, each in one conformer. The entropy of modes under about 100 cm⁻¹ is damped by Grimme's formula. All the methods share these terms.", "rates": "Transition-state theory from the free reactants over each saddle, with Eckart's tunnelling. That is in series with their meeting, as hard spheres 5 Å across, and with the products' parting, by detailed balance with such a meeting (or for a single product, with its falling apart at kT/h). They're forward rates, in the limit of high pressure, with any complex in a steady state. An error of 10 kJ/mol changes one eightfold at 300 °C. The shared entropies' error can be tenfold too, and isn't in the spread."}, "known_errors": ["Against measurements on small molecules, ωB97M-V missed three of our five marks. Its reaction enthalpies are off by 7 kJ/mol on average (8%) in 27 cases with no transition metal, which passed, and by 20 (24%) in 14 with one, which missed. Its 16 rates of abstraction are off threefold on average, which passed. Its 12 other rates are off twentyfold, and their changes between like cases by 106%, which missed. The worst are its only two of transition metals: Ti(NMe2)4 with NH3 is ten million times too slow, for no known reason, and Fe(CO)4 with H2, which changes spin, 20,000 times too fast. Its 20 activation energies are off by 7 kJ/mol (42%), which missed. In that order CCSD(T), which lacks that Ti case, is off by 6%, 16%, elevenfold, eightfold and 21%. Four more cases have no calculated rate. Nearly all the rates are of silanes and germanes, and none is of Mo, W, Ru, Rh or Ir, nor of an exchange between centres, a silylation, an addition to an oxo or a transfer of O.", "In 47 random cases with a rate, most of them small, a separate search from other random starts gave one over ten times higher in 1 (2%), by 300,000 times, and over ten times lower in 2.", "DFT refines only the potential's lowest saddle for a stage, unless that fails. "], "molecules": {"AlH(CH3)2": {"spin": "singlet", "reacting_bonds": ["Al–C 1.95 Å, order 1.06"], "charges_e": ["Al +0.55"], "dipole_D": 0.75, "symmetry_number": 2}, "Si2H6": {"spin": "singlet", "reacting_bonds": ["Si–Si 2.33 Å, order 0.95"], "charges_e": ["Si +0.20"], "dipole_D": 0.0, "symmetry_number": 6}, "AlH(SiH3)(CH3)": {"spin": "singlet", "reacting_bonds": ["Al–Si 2.44 Å, order 0.92"], "charges_e": ["Al +0.47"], "dipole_D": 1.15, "symmetry_number": 1}, "SiH3CH3": {"spin": "singlet", "reacting_bonds": ["Si–C 1.87 Å, order 1.10"], "charges_e": ["Si +0.31"], "dipole_D": 0.83, "symmetry_number": 3}}, "reaction_enthalpy_at_298_K_kJ_mol": {"ωB97M-V": 3.3, "PW6B95-D3(BJ)": 1.4, "PBE0-D3(BJ)": 0.5, "r²SCAN-D4": 3.2, "CCSD(T)": 0.9, "range": "2.8 kJ/mol, of values near zero", "signs": "too near zero to tell"}, "of_which_zero_point_kJ_mol": 3.2, "reaction_entropy_at_298_K_J_mol_K": 9.0, "ωB97M-V_reaction_free_energy_at_1_bar_kJ_mol": {"100 °C": 0.0, "200 °C": -0.8, "300 °C": -1.5, "400 °C": -2.2}, "paths": [{"whole_spin": "singlet", "tries": 128, "path": "The lowest found. A lower one may exist.", "stages": [{"saddle_between": "the reactants' complex and the products' complex, by descents in DFT", "imaginary_mode_cm-1": "350i", "enthalpy_over_the_free_reactants_at_298_K_kJ_mol": {"ωB97M-V": 129.1, "PW6B95-D3(BJ)": 112.5, "PBE0-D3(BJ)": 106.9, "r²SCAN-D4": 109.3, "CCSD(T)": 135.8, "range": "28.9 kJ/mol, 24% of their mean size", "signs": "agree"}, "of_which_zero_point_kJ_mol": 14.4, "entropy_at_298_K_J_mol_K": -186.8, "parting": ["Al–C 2.11 Å, order 0.55", "Si–Si 2.64 Å, order 0.54"], "forming": ["Al–Si 2.50 Å, order 0.48", "Si–C 2.18 Å, order 0.58"], "other_bonds_between_the_two": ["Al–Si 2.60 Å, order 0.34"], "charge_on_the_first_reactants_atoms_e": -0.01, "structure_Å": "Al 0.00 0.00 0.00; C 2.03 0.34 -0.45; H 2.59 0.92 0.30; H 1.47 1.08 -1.06; H 2.73 -0.09 -1.17; C -0.45 1.49 1.18; H 0.21 1.53 2.06; H -0.35 2.46 0.65; H -1.49 1.43 1.54; H -0.71 -0.39 -1.37; Si 1.96 -1.64 0.46; H 1.78 -2.43 -0.78; H 1.80 -2.61 1.61; H 3.39 -1.29 0.71; Si -0.45 -1.94 1.50; H -0.08 -1.80 2.93; H -0.42 -3.36 1.06; H -1.87 -1.46 1.36"}]}], "rates": {"°C": [100, 200, 300, 400], "log10_rate_constant_cm3_per_molecule_and_s": {"ωB97M-V": [-34.2, -30.1, -27.5, -25.5], "PW6B95-D3(BJ)": [-31.8, -28.3, -25.9, -24.3], "PBE0-D3(BJ)": [-31.1, -27.7, -25.4, -23.8], "r²SCAN-D4": [-31.4, -27.9, -25.7, -24.0], "CCSD(T)": [-35.1, -30.9, -28.1, -26.1], "range": [4.0, 3.2, 2.7, 2.3]}, "ωB97M-V_log10_chance_per_collision": [-24.8, -20.8, -18.2, -16.3], "ωB97M-V_limited_at_300_°C_by": "a saddle", "ωB97M-V_tunnelling_factor_at_the_highest_saddle": [1.1, 1.1, 1.0, 1.0]}, "run_times": ["search over shapes, conformers and spins, with the learned potential OrbMol-v2, 4 runs (8 to 10 atoms): 14 to 25 s each on 4 vCPUs (AMD EPYC, Intel Xeon).", "ωB97X-D3(BJ) relaxations and vibrations, and single points in four functionals, in PySCF, 4 runs (8 to 10 atoms): 60 to 170 s each on 4 vCPUs (AMD EPYC).", "search for a reaction's path, with the learned potential OrbMol-v2, 2 runs (18 atoms): 439 to 510 s each on 16 vCPUs (AMD EPYC).", "ωB97X-D3(BJ) saddle search and vibrations, and single points in four functionals, in PySCF (18 atoms): 2,383 s on 8 vCPUs (AMD EPYC).", "CCSD(T) in a triple-zeta basis, and MP2 in that and a quadruple-zeta one, in PySCF (18 atoms): 835 s on 16 vCPUs (AMD EPYC).", "CCSD(T) in a triple-zeta basis, and MP2 in that and a quadruple-zeta one, in PySCF, 4 runs (8 to 10 atoms): 39 to 202 s each on 4 vCPUs (AMD EPYC)."]}